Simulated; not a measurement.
{"material": "I4₁/amd MoB(001) on P6₃mc CdSe(10-10)", "family": "metals on semiconductors and insulators", "design": {"substrate": "CdSe", "film": "MoB", "fit": 1}, "method": "One abrupt interface between two stoichiometric slabs in vacuum, at 0 K, with the film strained to the substrate. Indices are on the axes of each space group's standard setting. Each crystal was relaxed beforehand in r²SCAN+rVV10 in VASP. The learned potential PET-MAD ranked its faces and endings, and with D3 chose the arrangement, and but for magnetic metals and some other magnets set the film's thinning and inner displacements and each slab's far face, which DFT holds as they are. r²SCAN+rVV10 in our DFT code (PAW, 480 eV, dipole correction) relaxed up to 6 Å on each side of the interface, and the same atoms of each slab alone, for up to three pairs of endings. The values are those of the pair with the highest work of separation less the cost of its two cuts, which is the potential's less what the bare slabs gain in DFT. Band edges are those of the unstrained bulk crystals in HSE06, plus any spin–orbit shift from r²SCAN in VASP, lined up by the atoms' potentials in each slab's middle, and followed to the interface along any field there.", "check_against_measurements": {"summary": "The barriers were compared with published measurements on 249 pairs, whatever face was measured and with a pair's two barriers related by its measured gap, and were 0.45 eV off for electrons and 0.53 for holes (root mean square), with the largest misses on wide gaps. Their differences between two substrates under one metal beat predicting none, though for electrons only narrowly without the gaps of over 5 eV, but those between two metals on one substrate didn't: they were 0.44 eV off against 0.38, though 70% of those measured at 0.2 eV or more had the right sign. The works were compared with those of 62 pairs, mostly from liquid drops on ceramics or glass and then raised by 28% (the median by which the solid metals' calculated surface energies exceed their liquids' measured surface tensions), and were 0.76 J/m² too high on average, most of all on nitrides, SiC and diamond, and their differences were worse than predicting none (1.04 against 0.54 J/m²). The dipole is unchecked. Where two metals' barriers were calculated to differ by 0.65 eV or more, the measured difference was typically a third of that, so a ranking of metals is the calculation's, and may not hold in real contacts. The 25 electron barriers that were calculated at 0.6 eV or less, with 1.5 eV or more for holes, were 0.5 eV too low on average. About a fifth of the library was added after this comparison: most of its magnets, ordered alloys and semimetals, every crystal of over 24 atoms, and those with Pr, Nd or a noble gas. Eleven electron barriers with those metals, seven of them Cr's, were then 0.77 eV off, or 0.43 without Cr on BN, which was 2.2 eV too low. Three more were stopped unfinished.", "properties": {"electron barrier": {"bar": "missed, with an error in a change of substrate of 0.63 eV, against a bar of 0.40 and 1.31 for predicting no change", "least_change_taken_as_resolved": "0.65 eV"}, "hole barrier": {"bar": "missed, with an error in a change of substrate of 0.80 eV, against a bar of 0.40 and 1.71 for predicting no change", "least_change_taken_as_resolved": "0.8 eV"}}, "failed": {"a barrier's change between two metals on one substrate": "an error of 0.44 eV, against a bar of 0.40 and 0.38 for predicting no change", "work of separation": "an error in a change of 1.04 J/m², against a bar of 0.45 and 0.54 for predicting no change"}}, "known_limit": "Against measurements of liquid metals on crystals with a gap, this method's works of separation did worse than predicting no change. They are those of ideal, clean faces, and can be many times the measured ones, above all on diamond, SiC and nitrides.", "warnings": ["Nothing tests how far the two crystals would react in time, or whether this interface could be grown. Other faces, endings or oxygen contents can give very different values."], "caution": "Some of these results are doubtful; see the notes after them.", "substrate": {"formula": "CdSe", "space_group": "P6_3mc", "lattice_lengths_A": [4.328, 4.328, 7.049], "face": "(10-10)", "cells_in_the_ending": 1, "outer_planes_before_relaxing": "CdSe, CdSe at 1.2 Å", "on_the_relaxed_bare_face": "each element's outermost atom lies at a depth of 0.0 Å for Se and 0.8 Å for Cd", "hse06_gap_eV": 1.46, "r2scan_rvv10_gap_without_spin_orbit_coupling_eV": 1.08, "spin_orbit_coupling_included": true, "bare_ionisation_energy_eV": 6.23, "bare_electron_affinity_eV": 4.77}, "film": {"formula": "MoB", "space_group": "I4_1/amd", "lattice_lengths_A": [3.115, 3.115, 16.951], "face": "(001)", "cells_in_the_ending": 1, "outer_planes_before_relaxing": "B, Mo at 0.7 Å, Mo at 2.5 Å", "on_the_relaxed_bare_face": "each element's outermost atom lies at a depth of 0.0 Å for B and 0.4 Å for Mo", "note": "The lattice lengths are the unstrained crystal's, and the bare levels the strained film's.", "bare_work_function_eV": 4.72}, "fit": "10 cells of MoB(001) on 3 of CdSe(10-10), with [1-10] along [1-210], in 91.5 Å² and 192 atoms; the film is strained by −1.7% and −4.0% in the plane and +2.8% along its normal", "values": {"electron_barrier_eV": 0.11, "hole_barrier_eV": 1.35, "work_of_separation_J_per_m2": 0.95, "shortest_distance_across_A": 2.13, "interface_dipole_eV": -0.16}, "standard_errors": {"electron_barrier_eV": 0.2, "hole_barrier_eV": 0.2, "interface_dipole_eV": 0.2}, "definitions": {"electron_barrier_eV": "The substrate's conduction edge less the Fermi level.", "hole_barrier_eV": "The Fermi level less the substrate's valence edge.", "work_of_separation_J_per_m2": "The energy to part the interface into two relaxed slabs, with the film still strained.", "shortest_distance_across_A": "The shortest distance between an atom of the substrate and one of the film.", "interface_dipole_eV": "How far joining raises the film's levels against the substrate's, from where a common vacuum level puts them.", "standard_errors": "Rough allowances for tied endings, a field in a slab, charge in r²SCAN's bands or a semimetal's gap on the k-mesh. They aren't statistical, and leave out the method's own error."}, "search": ["the learned potential PET-MAD, with D3's dispersion, relaxed 32 placings, and has a work of separation of 1.08 J/m² for this one", "CdSe ends, before relaxing and in one cell of its face, in CdSe, CdSe at 1.2 Å", "MoB ends, before relaxing and in one cell of its face, in B, Mo at 0.7 Å, Mo at 2.5 Å"], "other_endings": [], "bonding": "shortest distance across 2.13 Å (B–Se, the film's atom first); contacts within 1.17 times their covalent radii and 0.7 Å of both atoms' shortest: B–Se 1.1 per nm² at 2.13 Å, B–Cd 2.2 per nm² at 2.32–2.40 Å, Mo–Se 2.2 per nm² at 2.73–2.77 Å, Mo–Cd 1.1 per nm² at 2.82 Å", "structure": {"cell_A": [[4.328, 0.0, 0.0], [0.0, 21.146, 0.0], [0.0, 0.0, 48.0]], "symbols": "Cd Se Cd Se Cd Se Cd Se Cd Se Cd Se Cd Se Cd Se Cd Se Cd Se Cd Se Cd Se Cd Se Cd Se Cd Se Cd Se Cd Se Cd Se Cd Se Cd Se Cd Se Cd Se Cd Se Cd Se Cd Se Cd Se Cd Se Cd Se Cd Se Cd Se Cd Se Cd Se Cd Se Cd Se Cd Se Cd Se B Mo Mo B B Mo Mo B B Mo Mo B B Mo Mo B B Mo Mo B B Mo Mo B B Mo Mo B B Mo Mo B B Mo Mo B B Mo Mo B B Mo Mo B B Mo Mo B B Mo Mo B B Mo Mo B B Mo Mo B B Mo Mo B B Mo Mo B B Mo Mo B B Mo Mo B B Mo Mo B B Mo Mo B B Mo Mo B B Mo Mo B B Mo Mo B B Mo Mo B B Mo Mo B B Mo Mo B B Mo Mo B B Mo Mo B B Mo Mo B", "substrate_atoms": 72, "positions_from_the_learned_potential_A": [[2.17, 6.54, 7.94], [2.16, 4.15, 7.1], [0.0, 3.52, 8.45], [0.0, 0.8, 8.57], [0.0, 7.0, 11.09], [4.33, 4.35, 11.0], [2.16, 3.52, 12.28], [2.16, 0.87, 12.28], [2.16, 7.05, 14.78], [2.16, 4.39, 14.78], [0.0, 3.52, 16.03], [0.0, 0.87, 16.03], [4.33, 7.05, 18.53], [4.33, 4.39, 18.53], [2.16, 3.52, 19.78], [2.16, 0.87, 19.78], [2.16, 7.05, 22.28], [2.16, 4.39, 22.28], [0.0, 3.47, 23.5], [0.02, 0.83, 23.59], [3.94, 7.09, 26.15], [4.12, 4.51, 25.97], [1.93, 3.78, 27.33], [2.36, 1.08, 27.13], [2.17, 13.58, 7.94], [2.16, 11.2, 7.1], [0.0, 10.57, 8.45], [0.0, 7.85, 8.57], [0.0, 14.05, 11.09], [4.33, 11.4, 11.0], [2.16, 10.57, 12.28], [2.16, 7.92, 12.28], [2.16, 14.1, 14.78], [2.16, 11.44, 14.78], [0.0, 10.57, 16.03], [0.0, 7.92, 16.03], [4.33, 14.1, 18.53], [4.33, 11.44, 18.53], [2.16, 10.57, 19.78], [2.16, 7.92, 19.78], [2.16, 14.1, 22.28], [2.16, 11.44, 22.28], [0.0, 10.49, 23.4], [4.31, 7.87, 23.63], [0.13, 13.97, 25.84], [4.22, 11.33, 25.89], [2.02, 11.21, 27.32], [1.84, 8.24, 27.49], [2.17, 20.63, 7.94], [2.16, 18.25, 7.1], [0.0, 17.62, 8.45], [0.0, 14.9, 8.57], [0.0, 21.1, 11.09], [4.33, 18.45, 11.0], [2.16, 17.62, 12.28], [2.16, 14.97, 12.28], [2.16, 21.14, 14.78], [2.16, 18.49, 14.78], [0.0, 17.62, 16.03], [0.0, 14.97, 16.03], [4.33, 21.14, 18.53], [4.33, 18.49, 18.53], [2.16, 17.62, 19.78], [2.16, 14.97, 19.78], [2.16, 21.14, 22.28], [2.16, 18.49, 22.28], [0.0, 17.7, 23.55], [0.01, 15.02, 23.46], [0.18, 21.07, 26.15], [4.19, 18.41, 26.07], [1.98, 17.42, 27.32], [2.31, 14.64, 27.17], [0.43, 1.16, 40.9], [2.59, 1.16, 40.56], [0.43, 1.15, 38.62], [2.59, 1.15, 37.93], [1.51, 0.09, 36.88], [3.67, 0.09, 36.15], [1.51, 0.1, 34.34], [3.68, 0.1, 33.61], [0.43, 20.19, 32.57], [2.59, 20.21, 31.86], [0.42, 20.18, 29.98], [2.59, 20.15, 29.59], [0.43, 5.39, 40.9], [2.59, 5.39, 40.56], [0.43, 5.38, 38.62], [2.59, 5.38, 37.93], [1.51, 4.32, 36.88], [3.67, 4.32, 36.15], [1.51, 4.33, 34.32], [3.68, 4.33, 33.58], [0.43, 3.27, 32.56], [2.59, 3.25, 31.85], [0.44, 3.26, 29.99], [2.62, 3.27, 29.56], [2.59, 3.27, 40.9], [0.43, 3.27, 40.56], [2.59, 3.27, 38.62], [0.43, 3.27, 37.93], [3.67, 2.21, 36.88], [1.51, 2.21, 36.15], [3.68, 2.22, 34.34], [1.51, 2.21, 33.61], [2.59, 1.16, 32.61], [0.43, 1.15, 31.84], [2.58, 1.12, 29.78], [0.41, 1.14, 29.57], [0.43, 9.62, 40.9], [2.59, 9.62, 40.56], [0.43, 9.61, 38.62], [2.59, 9.61, 37.93], [1.51, 8.55, 36.88], [3.67, 8.55, 36.15], [1.51, 8.55, 34.31], [3.67, 8.55, 33.57], [0.42, 7.5, 32.56], [2.59, 7.52, 31.79], [0.48, 7.48, 29.83], [2.64, 7.44, 29.31], [2.59, 7.5, 40.9], [0.43, 7.5, 40.56], [2.59, 7.5, 38.62], [0.43, 7.5, 37.93], [3.67, 6.44, 36.88], [1.51, 6.44, 36.15], [3.67, 6.45, 34.31], [1.52, 6.45, 33.57], [2.6, 5.39, 32.54], [0.44, 5.4, 31.83], [2.62, 5.36, 29.97], [0.46, 5.35, 29.53], [0.43, 13.85, 40.9], [2.59, 13.84, 40.56], [0.43, 13.84, 38.62], [2.59, 13.84, 37.93], [1.51, 12.78, 36.88], [3.67, 12.78, 36.15], [1.51, 12.77, 34.32], [3.67, 12.77, 33.58], [0.42, 11.72, 32.54], [2.58, 11.73, 31.81], [0.41, 11.74, 29.92], [2.58, 11.74, 29.52], [2.59, 11.73, 40.9], [0.43, 11.73, 40.56], [2.59, 11.72, 38.62], [0.43, 11.72, 37.93], [3.67, 10.67, 36.88], [1.51, 10.67, 36.15], [3.67, 10.66, 34.31], [1.5, 10.67, 33.57], [2.59, 9.62, 32.56], [0.42, 9.6, 31.82], [2.58, 9.58, 29.81], [0.39, 9.63, 29.58], [0.43, 18.07, 40.9], [2.59, 18.07, 40.56], [0.43, 18.07, 38.62], [2.59, 18.07, 37.93], [1.51, 17.01, 36.88], [3.67, 17.01, 36.15], [1.51, 17.01, 34.33], [3.67, 17.0, 33.6], [0.42, 15.94, 32.57], [2.59, 15.93, 31.85], [0.42, 15.98, 29.99], [2.61, 16.02, 29.53], [2.59, 15.96, 40.9], [0.43, 15.96, 40.56], [2.59, 15.95, 38.62], [0.43, 15.95, 37.93], [3.67, 14.9, 36.88], [1.51, 14.9, 36.15], [3.67, 14.89, 34.33], [1.5, 14.88, 33.6], [2.59, 13.83, 32.59], [0.42, 13.84, 31.82], [2.56, 13.9, 29.76], [0.39, 13.86, 29.57], [2.59, 20.19, 40.9], [0.43, 20.19, 40.56], [2.59, 20.18, 38.62], [0.43, 20.18, 37.93], [3.67, 19.13, 36.88], [1.51, 19.13, 36.15], [3.68, 19.13, 34.33], [1.51, 19.13, 33.61], [2.59, 18.07, 32.57], [0.43, 18.07, 31.87], [2.6, 18.08, 30.02], [0.43, 18.08, 29.54]], "relaxed_positions_A": [[2.17, 6.54, 7.94], [2.16, 4.15, 7.1], [0.0, 3.52, 8.45], [0.0, 0.8, 8.57], [0.0, 7.0, 11.09], [4.33, 4.35, 11.0], [2.16, 3.52, 12.28], [2.16, 0.87, 12.28], [2.16, 7.05, 14.78], [2.16, 4.39, 14.78], [0.0, 3.52, 16.03], [0.0, 0.87, 16.03], [4.33, 7.05, 18.53], [4.33, 4.39, 18.53], [2.16, 3.52, 19.78], [2.16, 0.87, 19.78], [2.16, 7.05, 22.28], [2.16, 4.39, 22.28], [-0.0, 3.5, 23.52], [0.02, 0.86, 23.55], [4.13, 7.17, 26.11], [4.16, 4.55, 25.97], [1.97, 3.74, 27.31], [2.32, 1.05, 27.15], [2.17, 13.58, 7.94], [2.16, 11.2, 7.1], [0.0, 10.57, 8.45], [0.0, 7.85, 8.57], [0.0, 14.05, 11.09], [4.33, 11.4, 11.0], [2.16, 10.57, 12.28], [2.16, 7.92, 12.28], [2.16, 14.1, 14.78], [2.16, 11.44, 14.78], [0.0, 10.57, 16.03], [0.0, 7.92, 16.03], [4.33, 14.1, 18.53], [4.33, 11.44, 18.53], [2.16, 10.57, 19.78], [2.16, 7.92, 19.78], [2.16, 14.1, 22.28], [2.16, 11.44, 22.28], [0.01, 10.52, 23.43], [4.33, 7.89, 23.57], [0.06, 14.02, 25.91], [4.15, 11.37, 25.91], [1.94, 11.12, 27.37], [2.01, 8.18, 27.46], [2.17, 20.63, 7.94], [2.16, 18.25, 7.1], [0.0, 17.62, 8.45], [0.0, 14.9, 8.57], [0.0, 21.1, 11.09], [4.33, 18.45, 11.0], [2.16, 17.62, 12.28], [2.16, 14.97, 12.28], [2.16, 21.14, 14.78], [2.16, 18.49, 14.78], [0.0, 17.62, 16.03], [0.0, 14.97, 16.03], [4.33, 21.14, 18.53], [4.33, 18.49, 18.53], [2.16, 17.62, 19.78], [2.16, 14.97, 19.78], [2.16, 21.14, 22.28], [2.16, 18.49, 22.28], [0.0, 17.64, 23.5], [0.01, 14.98, 23.48], [0.15, 21.1, 26.09], [4.23, 18.45, 25.97], [2.04, 17.59, 27.31], [2.23, 14.7, 27.24], [0.42, 1.13, 40.95], [2.58, 1.13, 40.62], [0.42, 1.12, 38.68], [2.58, 1.12, 37.99], [1.5, 0.07, 36.94], [3.66, 0.07, 36.2], [1.5, 0.07, 34.4], [3.66, 0.07, 33.66], [0.41, 20.16, 32.62], [2.58, 20.17, 31.92], [0.41, 20.15, 30.08], [2.58, 20.13, 29.59], [0.42, 5.36, 40.95], [2.58, 5.36, 40.62], [0.42, 5.35, 38.68], [2.58, 5.35, 37.99], [1.5, 4.29, 36.94], [3.66, 4.29, 36.2], [1.5, 4.3, 34.38], [3.66, 4.3, 33.64], [0.42, 3.24, 32.61], [2.59, 3.22, 31.88], [0.43, 3.24, 30.06], [2.59, 3.25, 29.57], [2.58, 3.24, 40.95], [0.42, 3.24, 40.62], [2.58, 3.24, 38.68], [0.42, 3.24, 37.99], [3.66, 2.18, 36.94], [1.5, 2.18, 36.2], [3.66, 2.19, 34.4], [1.5, 2.18, 33.65], [2.58, 1.12, 32.62], [0.42, 1.12, 31.92], [2.57, 1.09, 29.87], [0.4, 1.11, 29.63], [0.42, 9.59, 40.95], [2.58, 9.59, 40.62], [0.42, 9.58, 38.68], [2.58, 9.58, 37.99], [1.5, 8.52, 36.94], [3.66, 8.52, 36.2], [1.5, 8.52, 34.39], [3.66, 8.53, 33.64], [0.41, 7.47, 32.61], [2.58, 7.47, 31.87], [0.42, 7.46, 30.0], [2.58, 7.43, 29.37], [2.58, 7.47, 40.95], [0.42, 7.47, 40.62], [2.58, 7.47, 38.68], [0.42, 7.47, 37.99], [3.66, 6.41, 36.94], [1.5, 6.41, 36.2], [3.66, 6.41, 34.38], [1.5, 6.42, 33.64], [2.58, 5.35, 32.61], [0.41, 5.37, 31.91], [2.59, 5.33, 30.03], [0.42, 5.34, 29.62], [0.42, 13.82, 40.95], [2.58, 13.82, 40.62], [0.42, 13.81, 38.68], [2.58, 13.81, 37.99], [1.5, 12.75, 36.94], [3.66, 12.75, 36.2], [1.49, 12.74, 34.38], [3.65, 12.75, 33.63], [0.41, 11.7, 32.6], [2.57, 11.7, 31.85], [0.4, 11.71, 30.03], [2.57, 11.71, 29.53], [2.58, 11.7, 40.95], [0.42, 11.7, 40.62], [2.58, 11.7, 38.68], [0.42, 11.7, 37.99], [3.66, 10.64, 36.94], [1.5, 10.64, 36.2], [3.65, 10.64, 34.38], [1.5, 10.64, 33.63], [2.58, 9.59, 32.61], [0.41, 9.57, 31.91], [2.55, 9.56, 29.95], [0.38, 9.59, 29.68], [0.42, 18.05, 40.95], [2.58, 18.05, 40.62], [0.42, 18.04, 38.68], [2.58, 18.04, 37.99], [1.5, 16.98, 36.94], [3.66, 16.98, 36.2], [1.5, 16.98, 34.4], [3.66, 16.99, 33.66], [0.42, 15.92, 32.63], [2.59, 15.91, 31.94], [0.41, 15.94, 30.07], [2.59, 15.96, 29.64], [2.58, 15.93, 40.95], [0.42, 15.93, 40.62], [2.58, 15.93, 38.68], [0.42, 15.93, 37.99], [3.66, 14.87, 36.94], [1.5, 14.87, 36.2], [3.66, 14.86, 34.41], [1.5, 14.86, 33.66], [2.57, 13.8, 32.62], [0.41, 13.82, 31.9], [2.55, 13.86, 29.86], [0.39, 13.84, 29.63], [2.58, 20.16, 40.95], [0.42, 20.16, 40.62], [2.58, 20.15, 38.68], [0.42, 20.15, 37.99], [3.66, 19.1, 36.94], [1.5, 19.1, 36.2], [3.67, 19.1, 34.39], [1.5, 19.1, 33.65], [2.58, 18.04, 32.61], [0.42, 18.03, 31.91], [2.58, 18.05, 30.04], [0.42, 18.05, 29.53]], "largest_force_eV_per_A": 0.038}, "notes_on_the_results": {"warnings": ["The Fermi level has reached r²SCAN's own conduction band, whose carriers hold it back, so the barriers are less sure. The edges are read just behind the relaxed atoms."]}, "run_times": ["structure search with the learned potential PET-MAD and D3 (192 atoms): 256 s on 16 vCPUs (AMD EPYC).", "r²SCAN+rVV10 potentials and edges of a bulk crystal in our DFT code (4 atoms): 6 s on 16 vCPUs (AMD EPYC).", "HSE06 band edges of a bulk crystal in our DFT code (4 atoms): 26 s on 16 vCPUs (Intel Xeon).", "r²SCAN+rVV10 relaxation of a slab in our DFT code, 3 runs (72 to 192 atoms): 168 to 3,198 s each on 16 vCPUs (Intel Xeon).", "r²SCAN+rVV10 single point of a slab in our DFT code (192 atoms): 407 s on 60 vCPUs (Intel Xeon).", "r²SCAN+rVV10 single point of a slab in our DFT code, 2 runs (72 to 120 atoms): 116 to 272 s each on 16 vCPUs (Intel Xeon)."]}